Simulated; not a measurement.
{"formula": "La3Ga5GeO14", "space_group": "P321", "property": "lattice thermal conductivity", "of": {"temperature_K": 300}, "method": {"name": "harmonic phonons by finite displacements in r²SCAN", "program": "Our DFT code for the forces and phonopy 4.13 for the interpolation, with our own scripts for the force constants and sums", "known_error": "In our tests of r²SCAN, 11 of 136 crystals with a measured structure had an imaginary mode, and in 7 crystals whose lowest mode was at 20i to 73i cm⁻¹, VASP's lay within 9 cm⁻¹ of it."}, "notes": ["The remaining notes are on the crystal's structure and ground state.", "The gap in r²SCAN is typically 20 to 30% too narrow, by our tests."], "caution": "Some of these results are doubtful; see the notes after them.", "values": {"conductivity_W_per_m_K": null}, "structure": {"cell": {"a": 8.234, "c": 5.067}, "sites": [["La", "3e", 0.4231, 0, 0], ["Ga", "2d", "1/3", "2/3", 0.4692], ["Ga", "3f", 0.7635, 0, 0.5], ["Ge", "1a", 0, 0, 0], ["O", "2d", "1/3", "2/3", 0.8245], ["O", "6g", 0.0785, 0.2122, 0.7731], ["O", "6g", 0.1491, 0.6946, 0.3064]], "relaxed_in": "r²SCAN", "starting_structure": "a guess, made by putting other elements into another crystal's structure, and relaxing or resizing it with learned potentials"}, "ground_state": {"method": "r²SCAN", "program": "our DFT code", "energy_above_hull_meV_per_atom": 0, "magnetic_order": "none"}, "notes_on_the_results": {"notes": ["No conductivity was calculated, since the Boltzmann equation needs every phonon to be real.", "There are imaginary modes at 1 of the 4 wavevectors that were calculated. The lowest calculated mode is 27i cm⁻¹ at Γ. It has 68% of its kinetic energy on O and 25% on La. O moves furthest. So the crystal would distort at 0 K, unless zero-point motion prevents it. Heat can make such a structure stable, which harmonic phonons can't show."]}, "run_times": {"this_property": ["Our DFT code, r²SCAN single point (23 atoms, 72 k-points): 22 s on 4 vCPUs (AMD EPYC).", "Our DFT code, r²SCAN single point, 109 runs: from 12 s (23 atoms, 72 k-points) to 53 s (46 atoms, 36 k-points) on 16 vCPUs, summing to 56 min.", "Our DFT code, r²SCAN DFPT permittivity and Born charges with their ground state (23 atoms, 36 k-points, further k-points of its own for the field's response): 22 s on 16 vCPUs (AMD EPYC).", "phonopy, phonon spectrum and thermal properties from given force constants (23 atoms): 16 s on 4 vCPUs (Intel Xeon).", "phonopy, phonon density of states from given force constants (23 atoms): 6 s on 4 vCPUs (Intel Xeon).", "Together these used 15 vCPU-hours."]}}